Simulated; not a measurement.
{"formula": "Ba2AgF6", "space_group": "Cmce", "property": "a calculation that gave no result", "of": {"calculation": "magnetocrystalline anisotropy", "settings": {"functional": "r2SCAN", "self-consistent": false}}, "method": {"name": "magnetocrystalline anisotropy, for the crystal as relaxed in r²SCAN", "program": "dft"}, "notes": ["The remaining notes are on the crystal's structure and ground state.", "r²SCAN can choose the wrong magnetic order, or give one to a crystal that really has none."], "caution": "The crystal's structure or ground state is in some doubt; see the notes after the results.", "structure": {"cell": {"a": 15.765, "b": 6.094, "c": 6.123}, "sites": [["Ag", "4a", 0, 0, 0], ["Ba", "8d", 0.344, 0, 0], ["F", "8d", 0.1311, 0, 0], ["F", "8e", 0.25, 0.2481, 0.25], ["F", "8f", 0, 0.1829, 0.6422]], "relaxed_in": "r²SCAN", "starting_structure": "a guess, made by putting other elements into another crystal's structure, and relaxing or resizing it with learned potentials"}, "ground_state": {"method": "r²SCAN", "program": "dft", "energy_above_hull_meV_per_atom": 14, "magnetic_order": "ferromagnetic", "kind_of_order_is_decided_in_this_method": false}, "notes_on_the_results": {"notes": ["The anisotropy is not settled, since the spins' response to spin–orbit coupling could not be solved in second variation. Self-consistent runs, which don't need that response, weren't made.", "The remaining notes are on the crystal's structure and ground state.", "The magnetic order is undecided, since the lowest states are too close to rank with confidence.", "Without a U, the gap in r²SCAN of a compound with moments on an open d shell can be several times too narrow."]}, "run_times": {"this_calculation": ["r²SCAN single point with force-theorem magnetic anisotropy, stopped by an error (18 atoms, 36 k-points, spin-polarised): 40 s on 16 vCPUs (AMD EPYC).", "r²SCAN single point (18 atoms, 36 k-points, spin-polarised): 35 s on 4 vCPUs (AMD EPYC).", "pymatgen, Ewald sums of magnetic dipoles: 1 s on 4 vCPUs (AMD EPYC).", "Together these used 13 vCPU-minutes."]}}